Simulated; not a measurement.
{"property": "nucleation of a metal on a surface: a small cluster, flat against heaped", "metal": "Sb", "atoms": 5, "substrate": "bare RuAl(110)", "series": ["Sb clusters on bare RuAl(110), by the number of atoms", "Clusters of 5 atoms on bare RuAl(110), by the metal", "Clusters of 5 Sb atoms, by the substrate"], "slab": "The slab was cut from the bulk crystal, with 4 atomic layers. The lowest 2 are held at the bulk's places. Its cell has 64 atoms. In r²SCAN+rVV10 this slab is slightly lower with weak magnetic moments, which may be an artefact of the functional.", "method": "Plane-wave PAW DFT, with a dipole correction, a 3×3 k-mesh and 0.15 eV of Gaussian smearing, from which the energies are extrapolated to none. PBEsol (cutoff 420 eV) chose the structures. r²SCAN+rVV10 (450 eV) and RPBE (420 eV) relaxed those again wherever they give a value, with no wider search. All are on r²SCAN+rVV10's lattice. In the DFT code each final energy had a search for lower electronic states with collinear spins, which doesn't try every magnetic order. There is no spin–orbit, zero-point or thermal term, and no vibrations were calculated. The free atom is in each method's lowest state, which needn't be the real atom's.", "search": "The learned potentials PET-MAD-S v1.6.0 and PET-OMat-S v1.0.0 (with D3) and a third one relaxed 510 random, grown and altered starts, and any that split or came within 4.3 Å of its periodic image was dropped. PBEsol at 420 eV on a 2×2 k-mesh shifted off Γ began to relax 18 of their low structures, and went on with 3, of which 3 had the full settings. A potential also chose some of the relaxations' steps, but every structure here ends on DFT's own forces (at most 0.06 eV/Å, or 0.08 in the other relaxed methods).", "definitions": "A cluster is heaped if an atom sits on top of others, or stands over 1.2 Å above one and clearly further from the slab, so an upright one counts. Any other is called flat, and can be tilted, puckered or even three-dimensional. Either may be a saddle. One under which a bond of the slab has parted counts apart, as reacted. Reactions, alloying and defects weren't searched for. But for their difference, the energies are of the lower of flat and heaped, and a positive binding is a gain.", "known_errors": "This method missed our own marks against measurements. In r²SCAN+rVV10, dimers' binding on metals had a median error of 47% (0.09 eV; always guessing the measured median gives 34%), too strong in 6 of 14, with the right sign in 10 of 11 changes over 0.1 eV. Lone atoms' binding, nearly all on metals, had a median error of 26% (0.53 eV; always guessing the measured median gives 15%), too strong in 21 of 26, with the right sign in 48 of 62 changes over 0.1 eV. Whether the flat cluster of six is the lower gave the observed wetting in 50 of 59 pairs, and wrongly said 'wets' in 9 and 'does not wet' in 0, while guessing that metals alone are wetted gets 50. No nitride, silica or passivated face was among these. A search of twice the effort from another seed, on 25 random pairs of this sort, ended over 0.1 eV lower for 8 of 129 structures and as much higher for 1 (by at most 1.2 eV, or 11% of that one's binding against free atoms). It found 6 forms that the first hadn't, and missed 3. With a denser mesh (and a metal one layer thicker) or a wider sheet, the binding per atom of 12 clusters of four against free atoms moved by at most 0.09 eV (2%). Heaped less flat moved by at most 0.11 eV (10% of its mean size), but for one case whose new search missed the lowest heap, by 2.0 eV.", "doubts": ["Some of these results are doubtful; see the notes after them."], "energies_eV": {"heaped less flat, for the whole cluster (positive if flat is lower)": {"PBEsol": 1.71, "r²SCAN+rVV10": 2.0, "RPBE": 1.56}, "binding per atom, against lone adatoms": {"PBEsol": 0.05, "r²SCAN+rVV10": 0.06, "RPBE": 0.03}, "binding of the last atom, against a lone adatom": {"PBEsol": 0.08, "r²SCAN+rVV10": 0.21, "RPBE": 0.05}, "binding per atom, against free atoms": {"PBEsol": 4.65, "r²SCAN+rVV10": 4.4, "RPBE": 3.62}, "binding against two clusters, of 3 and 2 atoms": {"PBEsol": 0.11, "r²SCAN+rVV10": 0.26, "RPBE": 0.1}}, "agreement_on_the_sign": {"heaped less flat, for the whole cluster (positive if flat is lower)": "all 3 methods agree", "binding per atom, against lone adatoms": "too close to tell, as a value is within 0.04 eV of zero"}, "structures_in_PBEsol": {"surface_cell_ang": [[11.91, 0.0], [-5.95, 8.42]], "flat": {"shape": "planar", "raised_atoms": 0, "distances_between_neighbours_ang": [3.29, 3.29, 3.3, 3.3], "each_atom's_nearest_in_the_slab_ang": ["Ru 2.58, Ru 2.69, Al 2.79", "Ru 2.60, Ru 2.61, Al 2.77", "Ru 2.58, Ru 2.69, Al 2.79", "Ru 2.60, Ru 2.61, Al 2.77", "Ru 2.61, Ru 2.61, Al 2.95"], "heights_over_the_clean_slab's_highest_atom_but_H_ang": [2.15, 2.06, 2.15, 2.06, 2.24], "largest_move_of_a_slab_atom_but_H_ang": 0.17, "bader_charge_e": 0.05, "atoms'_Hirshfeld_moments_muB": [0.0, 0.0, 0.0, 0.0, 0.0], "moment_of_the_cell_muB": 0.0, "work_function_eV": 4.58, "binding_within_the_cluster_lifted_off_and_frozen_eV": 5.53, "binding_of_that_frozen_cluster_to_the_slab_eV": 17.73, "distance_to_its_periodic_image_ang": 5.1, "atoms_from_its_middle_ang": ["Sb -3.22 1.18 0.01", "Sb -2.99 -2.11 -0.07", "Sb 3.22 1.18 0.02", "Sb 2.99 -2.11 -0.07", "Sb 0.00 1.86 0.11"], "nearest_slab_atoms_ang": ["Ru -4.57 1.72 -2.11", "Ru 4.58 1.72 -2.11", "Ru 4.57 -2.54 -2.09", "Ru -4.57 -2.54 -2.09", "Ru -1.52 1.71 -2.00", "Ru 1.52 1.71 -2.00", "Ru 1.39 -2.52 -2.09", "Ru -1.39 -2.52 -2.09", "Al -2.99 -0.42 -2.26", "Al 2.99 -0.42 -2.26", "Al 0.00 3.76 -2.15", "Al 0.00 -0.38 -2.12", "Al -2.96 -4.60 -2.14", "Al 2.96 -4.60 -2.15"]}, "heaped": {"shape": "three-dimensional", "raised_atoms": 1, "distances_between_neighbours_ang": [2.97, 2.97, 2.97, 2.97, 3.32, 3.32], "each_atom's_nearest_in_the_slab_ang": ["Ru 2.58, Ru 2.65", "Ru 2.58, Ru 2.65", "Ru 2.58, Ru 2.65", "Ru 2.58, Ru 2.65", "Al 4.02"], "heights_over_the_clean_slab's_highest_atom_but_H_ang": [2.19, 2.19, 2.19, 2.19, 3.69], "largest_move_of_a_slab_atom_but_H_ang": 0.17, "bader_charge_e": 0.29, "atoms'_Hirshfeld_moments_muB": [0.0, 0.0, 0.0, 0.0, 0.0], "moment_of_the_cell_muB": 0.0, "work_function_eV": 4.5, "binding_within_the_cluster_lifted_off_and_frozen_eV": 8.46, "binding_of_that_frozen_cluster_to_the_slab_eV": 13.09, "distance_to_its_periodic_image_ang": 5.2, "atoms_from_its_middle_ang": ["Sb -1.66 -1.96 -0.30", "Sb 1.66 -1.96 -0.30", "Sb -1.66 1.96 -0.30", "Sb 1.66 1.96 -0.30", "Sb 0.00 0.00 1.20"], "nearest_slab_atoms_ang": ["Ru -3.04 -2.10 -2.47", "Ru 3.04 -2.10 -2.47", "Ru -3.04 2.10 -2.47", "Ru 3.04 2.10 -2.47", "Ru 0.00 2.15 -2.36", "Ru 0.00 -2.15 -2.36", "Al 1.49 0.00 -2.54", "Al -1.49 0.00 -2.54", "Al -1.49 -4.22 -2.50", "Al -1.49 4.22 -2.50", "Al 1.49 4.22 -2.50", "Al 1.49 -4.22 -2.50"]}}, "lone_adatom": {"binding_against_the_free_atom_eV": {"PBEsol": 4.6, "r²SCAN+rVV10": 4.35, "RPBE": 3.59}, "in_PBEsol": {"each_atom's_nearest_in_the_slab_ang": ["Ru 2.55, Ru 2.55"], "heights_over_the_clean_slab's_highest_atom_but_H_ang": [2.05], "largest_move_of_a_slab_atom_but_H_ang": 0.11, "bader_charge_e": 0.04, "atoms'_Hirshfeld_moments_muB": [0.0], "moment_of_the_cell_muB": 0.0, "work_function_eV": 4.64}}, "free_atom's_unpaired_electrons": {"PBEsol": 3.0, "r²SCAN+rVV10": 3.0, "RPBE": 3.0}, "clean_slab_in_PBEsol": {"work_function_eV": 4.78}, "other_runs": "Those of the lone adatom, the clean slab and the other references are in this pair's record of two atoms, and each smaller cluster's in its own.", "notes_on_the_results": {"doubts": ["The program questioned the state or energy of the flat cluster of 4 in r²SCAN+rVV10 (unconfirmed_state), the heaped cluster in r²SCAN+rVV10 (unconfirmed_state) and the clean slab in r²SCAN+rVV10 (lower_energy_magnetic_state).", "The clean slab is magnetic in r²SCAN+rVV10, which may be an artefact, and the energies there include whatever of that magnetism the metal quenches."]}, "run_times": ["relaxations with a learned potential, and not DFT, 5 runs (69 atoms): 1 to 14 s each on one shared H100.", "search for a cluster's structures on the learned potential PET-MAD-S v1.6.0 (69 atoms): 596 s on 8 vCPUs (AMD EPYC).", "search for a cluster's structures on the learned potential PET-OMat-S v1.0.0 (69 atoms): 289 s on 8 vCPUs (Intel Xeon).", "PBEsol points of a first look at a cluster, in the DFT code, 10 runs (69 atoms): 9 to 12 s each on one H100.", "PBEsol points of a first look at a cluster (first steps chosen on PET-OMat-S v1.0.0, corrected to them), in the DFT code, 4 runs (69 atoms): 16 to 18 s each on one H100.", "PBEsol points of a first look at a cluster (first steps chosen on PET-MAD-S v1.6.0, corrected to them), in the DFT code, 4 runs (69 atoms): 16 to 25 s each on one H100.", "PBEsol points that relax a cluster, with the search for lower states (first steps chosen on PET-MAD-S v1.6.0, corrected to them), in the DFT code (69 atoms): 33 s on one H100.", "PBEsol points that relax a cluster, with the search for lower states (first steps chosen on PET-OMat-S v1.0.0, corrected to them), in the DFT code, 2 runs (69 atoms): 25 to 28 s each on one H100.", "r²SCAN+rVV10 points that relax a cluster, with the search for lower states (first steps chosen on PET-OMat-S v1.0.0, corrected to them), in the DFT code, 2 runs (69 atoms): 48 to 61 s each on one H100.", "RPBE points that relax a cluster, with the search for lower states (first steps chosen on PET-OMat-S v1.0.0, corrected to them), in the DFT code, 2 runs (69 atoms): 23 to 31 s each on one H100.", "PBEsol single points of a cluster lifted off its slab, with the search for lower states, in the DFT code, 2 runs (5 atoms): 10 to 12 s each on one H100."]}